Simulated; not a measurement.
{"formula": "SrCa3Au2", "space_group": "Pmc2_1", "property": "Bader charges", "method": {"name": "r²SCAN, with Bader's analysis of the density", "program": "our DFT code", "known_error": "In our tests on over 100 crystals, our DFT code's and VASP's mean charges of an element differed by 0.01 e in the median, and by about 0.3 e at most, in perchlorates, where our DFT code's match a calculation with all the electrons."}, "notes": ["Sites are numbered by element in the order of the structure's list, and are given only where an element's atoms differ by 0.05 e or more.", "A Bader charge is not an oxidation state: in a salt it's usually smaller, and in an alloy it also counts how the atoms share the space.", "Our own script averages the atoms' charges, and gives any maximum of the density on a bond between two like atoms of a non-metal or metalloid to those atoms.", "Electrons between the atoms, as in an electride, count as an atom's unless the density has a maximum there.", "The values leave out spin–orbit coupling."], "values": {"mean_charges_e": {"Sr": 1.25, "Ca": 1.26, "Au": -2.52}, "charges_of_unlike_sites_e": {"Ca1": 1.24, "Ca2": 1.23, "Ca3": 1.3, "Au1": -2.58, "Au2": -2.45}, "mean_basin_volumes_Å3": {"Sr": 23.0, "Ca": 17.3, "Au": 52.8}}, "structure": {"cell": {"a": 4.69, "b": 9.558, "c": 8.057}, "sites": [["Sr", "2a", 0, 0.0831, 0], ["Ca", "2a", 0, 0.324, 0.3779], ["Ca", "2b", 0.5, 0.1891, 0.6675], ["Ca", "2b", 0.5, 0.4224, 0.0491], ["Au", "2a", 0, 0.3747, 0.7612], ["Au", "2b", 0.5, 0.1301, 0.289]], "relaxed_in": "r²SCAN", "starting_structure": "a guess, made by putting other elements into another crystal's structure, and relaxing or resizing it with learned potentials"}, "ground_state": {"method": "r²SCAN", "program": "our DFT code", "energy_above_hull_meV_per_atom": 11, "magnetic_order": "none"}, "run_times": {"this_property": ["Our DFT code, r²SCAN single point with Bader charges (12 atoms, 270 k-points): 25 s on 16 vCPUs (AMD EPYC)."]}}